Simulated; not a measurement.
{"property": "how strain changes a point defect's energies", "host": "α-quartz", "formula": "SiO2", "defect": "B on a site of Si paired with an interstitial H", "symbol": "B_Si–H_i", "method": "Plane-wave PAW DFT, in a supercell of 144 sites with one k-point away from Γ, Gaussian smearing of 0.01 eV and no symmetry, at 0 K and without vibrations, dispersion or spin–orbit coupling. Each charge starts from its own lowest site, structure and spin, which a search of many sites, rebonded shapes and random moves had found in r²SCAN and HSE06, without strain and with an older build. HSE06 relaxed the atoms to 0.005 eV/Å without strain, and to 0.01 at each strain of the series. DD-r²SCAN, r²SCAN and HSEsol each moved the atoms again, without strain. Each method has its own lattice and elastic constants, and its cutoff's middle is 510 eV in HSE06, 570 eV in DD-r²SCAN, 570 eV in r²SCAN and 570 eV in HSEsol. DD-r²SCAN is a dielectric-dependent global hybrid on r²SCAN, whose 41.7% of exact exchange is the inverse of r²SCAN's optical permittivity. G₀W₀ gives only the slope of the host's gap, on r²SCAN's orbitals and lattice and among 4×4×2 k-points, and warned that its gap or screening isn't converged. Each relaxed cell was searched for lower electronic states, with an open shell's net spin held. A strained one starts from the unstrained structure and magnetic order, so another form may come lower under strain. Dipoles come from the stress less the perfect supercell's, averaged over the defect's own symmetry. Charged formation energies have Kumagai and Oba's correction, with r²SCAN's static permittivity and its slope in the strain. Their dipoles take the band edge's own slope, in place of the program's estimated offset.", "known_error": "Against measurements, and as a share of their mean size, HSE06 missed the volumes of 12 dopants in Si, Ge, GaAs and diamond by 20% on average, the pressure shifts of 16 levels in Si, Ge, GaAs and InP by 19%, and the traceless dipoles of 6 defects in Si and diamond by 26%, with every clear sign right. Most of those levels' shifts are largely the band's own. No other host was checked, and so no oxide or nitride.", "definitions": "Strain and stress are positive in tension. The conventional cell's a lies along x and its b in the plane of x and y, and tensors are listed as xx, yy, zz, yz, xz and xy. The elastic dipole is minus the formation energy's slope in the strain, with the atoms' chemical potentials fixed. The relaxation volume is that energy's slope in the pressure, where 1 Å³ is 6.24 meV/GPa. It's the crystal's change of volume at a fixed number of sites. An atom's listed neighbours are only its nearest, and may leave out bonds that are over about a tenth longer. A charged defect's values depend on where its electrons go, and have the Fermi level tied to the valence band's top unless they name the conduction band. Where a strain splits either edge, dipoles and slopes take its mean, while the series takes the highest valence state and the lowest conduction one. Under biaxial strain the crystal is a film on the named plane with a free face, and under uniaxial stress a bar along the named direction with free sides, both by linear elasticity. Slopes are for the printed orientation under each equivalent plane or direction. The series takes at each sign the one that lowers the energy most, as if the defect could turn. Each charge is oriented and turned by itself, so the difference of two charges' printed slopes needn't be a level's. The values hold only for the printed form and its copies under the host's symmetry. Any form on an unlike site or along an unlike bond wasn't strained, though it can lie close in energy and have slopes of the other sign.", "notes": ["In this host relaxation volumes, and the slopes that follow from them, can depend on the supercell's size. In r²SCAN a larger supercell changed 5 of 14 tested states' relaxation volumes in this host by 12 to 26%.", "A charged state's volume from the pressure series' energies is rough in this host. A level that involves a strongly relaxed state can depend on the cell. ", "By the search it can also take the charge -2, at which it wasn't strained.", "All the methods share a supercell and k-point that needn't have the host's symmetry. Where an unpaired electron has nearly equal orbitals to choose from, that can pick one or turn the dipole.", "r²SCAN has no value for the charge +1, since an atom moved 0.59 Å from HSE06's structure."], "host_crystal": {"space_group": "P3_221", "a_b_c_Å": {"HSE06": [4.982, 4.982, 5.467], "DD-r²SCAN": [4.904, 4.904, 5.392], "r²SCAN": [4.919, 4.919, 5.416], "HSEsol": [4.932, 4.932, 5.418]}, "volume_per_atom_Å3": {"HSE06": 13.06, "DD-r²SCAN": 12.48, "r²SCAN": 12.61, "HSEsol": 12.68}, "bulk_modulus_GPa": {"HSE06": 32, "DD-r²SCAN": 36, "r²SCAN": 38, "HSEsol": 31}, "elastic_constants_in_HSE06_GPa": {"C11": 87, "C12": -3, "C13": 7, "C14": 20, "C24": -20, "C33": 94, "C44": 55, "C56": 20, "C66": 45}, "band_gap_eV": {"HSE06": 7.7, "DD-r²SCAN": 10.63, "r²SCAN": 6.61, "HSEsol": 7.73}, "gap_under_pressure_meV_per_GPa": {"HSE06": 105.0, "DD-r²SCAN": 129.0, "r²SCAN": 93.1, "HSEsol": 104.0, "G₀W₀": 77.2}, "dipole_to_add_per_unit_charge_for_the_conduction_band_in_HSE06_eV": [3.5, 3.5, 3.0, 0.0, 0.0, 0.0]}, "states": [{"charge": 1, "net_spin_μB": 1, "structure_in_HSE06": {"point_group_within_0.04_Å": "1", "in_words": "One B has 4 O at 1.37 to 1.62 Å, and lies on a site of Si, which in the perfect crystal has 4 neighbours at a mean 1.61 Å. One H lies between the sites, with 1 O at 0.97 Å. The largest moments, in μB, are 0.55 on O and 0.30 on O.", "nearest_atoms_Å": ["B -0.95 -0.03 -0.54", "H 0.94 -0.05 0.48", "O 0.13 -0.59 0.53", "O -1.67 -1.06 -1.07", "O -0.17 0.83 -1.36", "O -1.78 0.97 0.17"]}, "Bader_charges_and_volumes_in_HSE06": "B +2.46 e and 1.2 Å³; H +0.66 e and 2.0 Å³; the perfect host's O -1.68 e and 18.2 Å³; the perfect host's Si +3.35 e and 2.7 Å³", "elastic_dipole_eV": {"HSE06": [-2.8, -2.3, -3.9, -0.3, 1.6, 0.0], "DD-r²SCAN": [-2.5, -3.6, -3.6, -0.2, 0.9, -0.8], "HSEsol": [-3.0, -2.0, -3.7, -0.2, 1.7, -0.1]}, "relaxation_volume_Å3": {"HSE06": -14.7, "DD-r²SCAN": -14.2, "HSEsol": -14.7}, "relaxation_volume_with_the_Fermi_level_at_the_conduction_band_Å3": {"HSE06": 2.1, "DD-r²SCAN": 6.5, "HSEsol": 2.0}, "slopes_of_the_formation_energy": {"meV_per_%_of_biaxial_strain": {"(0 0 1)": {"HSE06": 45, "DD-r²SCAN": 55, "HSEsol": 45}}, "meV_per_%_of_strain_under_uniaxial_stress": {"[1 0 0]": {"HSE06": 22, "DD-r²SCAN": 16, "HSEsol": 25}, "[1 1 0]": {"HSE06": 26, "DD-r²SCAN": 38, "HSEsol": 25}, "[0 1 0]": {"HSE06": 15, "DD-r²SCAN": 15, "HSEsol": 10}}}}, {"charge": 0, "net_spin_μB": 0, "structure_in_HSE06": {"point_group_within_0.1_Å": "1", "in_words": "One B has 3 O at 1.36 to 1.38 Å, and lies 0.63 Å from a site of Si, which in the perfect crystal has 4 neighbours at a mean 1.61 Å. One H lies between the sites, with 1 O at 0.96 Å.", "nearest_atoms_Å": ["B -1.18 0.19 -0.68", "H 1.17 -0.26 0.62", "O 0.40 -0.73 0.96", "O -1.77 0.97 0.28", "O -0.10 0.63 -1.41", "O -1.77 -1.00 -1.00"]}, "Bader_charges_and_volumes_in_HSE06": "B +2.46 e and 1.4 Å³; H +0.63 e and 2.4 Å³", "elastic_dipole_eV": {"HSE06": [-0.8, -1.1, -1.2, -2.1, 2.2, -2.3], "DD-r²SCAN": [-0.9, -1.4, -1.3, -2.0, 2.3, -1.8], "r²SCAN": [-0.9, -1.3, -1.1, -1.9, 2.4, -1.6], "HSEsol": [-1.0, -1.2, -1.2, -1.7, 2.2, -1.8]}, "relaxation_volume_Å3": {"HSE06": -5.1, "DD-r²SCAN": -5.4, "r²SCAN": -4.7, "HSEsol": -5.8}, "slopes_of_the_formation_energy": {"meV_per_%_of_biaxial_strain": {"(0 0 1)": {"HSE06": 18, "DD-r²SCAN": 22, "r²SCAN": 20, "HSEsol": 21}}, "meV_per_%_of_strain_under_uniaxial_stress": {"[1 0 0]": {"HSE06": -1, "DD-r²SCAN": -2, "r²SCAN": -1, "HSEsol": 1}, "[1 1 0]": {"HSE06": 41, "DD-r²SCAN": 41, "r²SCAN": 37, "HSEsol": 38}, "[0 1 0]": {"HSE06": -15, "DD-r²SCAN": -11, "r²SCAN": -11, "HSEsol": -11}}}}], "levels": [{"transition": "(+1/0)", "above_the_valence_band_eV": {"HSE06": 0.07, "DD-r²SCAN": 1.75, "HSEsol": 0.16}, "growth_of_its_distance_from_the_valence_band_meV_per_GPa": {"HSE06": 60, "DD-r²SCAN": 55, "HSEsol": 56}, "growth_of_its_distance_from_the_conduction_band_meV_per_GPa": {"HSE06": 45, "DD-r²SCAN": 74, "HSEsol": 48}}], "agreement_of_the_methods": "Each of the defect's volumes and slopes has 3 to 4 methods. Of the 12 that aren't close to zero, they agree on every sign, and their range is a median 22% of the largest size. They agree on the order of the charges' volumes.", "series_in_HSE06": {"hydrostatic_pressure": {"volume_change_%": [-1.5, 0.0, 1.5], "pressure_GPa": [0.52, 0.0, -0.45], "band_gap_eV": [7.754, 7.702, 7.649], "charge_+1": {"change_in_formation_energy_meV": [-45, 0, 49], "the_same_at_the_conduction_band_meV": [7, 0, -4], "mean_distance_from_B_to_its_3_nearest_O_Å": [1.422, 1.423, 1.423], "mean_distance_from_H_to_its_1_nearest_O_Å": [0.975, 0.975, 0.974]}, "charge_0": {"change_in_formation_energy_meV": [-16, 0, 16], "mean_distance_from_B_to_its_3_nearest_O_Å": [1.37, 1.37, 1.37], "mean_distance_from_H_to_its_1_nearest_O_Å": [0.962, 0.962, 0.961]}, "(+1/0)_above_the_valence_band_eV": [0.1, 0.07, 0.037]}, "biaxial_strain_on_(0 0 1)": {"strain_%": [-2.0, -1.0, 0.0, 1.0, 2.0], "stress_GPa": [-1.82, -0.88, 0.0, 0.78, 1.53], "volume_change_per_unit_strain": 1.85, "band_gap_eV": [7.834, 7.768, 7.702, 7.633, 7.55], "rise_of_the_valence_top_beyond_its_mean_slope_meV": [-1, -1, 0, 4, 21], "charge_+1": {"change_in_formation_energy_meV": [-95, -46, 0, 50, 113], "the_same_at_the_conduction_band_meV": [37, 19, 0, -20, -39], "mean_distance_from_B_to_its_3_nearest_O_Å": [1.422, 1.422, 1.423, 1.424, 1.424], "mean_distance_from_H_to_its_1_nearest_O_Å": [0.977, 0.976, 0.975, 0.974, 0.973]}, "charge_0": {"change_in_formation_energy_meV": [-42, -20, 0, 16, 31], "mean_distance_from_B_to_its_3_nearest_O_Å": [1.369, 1.369, 1.37, 1.37, 1.371], "mean_distance_from_H_to_its_1_nearest_O_Å": [0.962, 0.962, 0.962, 0.961, 0.961]}, "(+1/0)_above_the_valence_band_eV": [0.123, 0.097, 0.07, 0.037, -0.011], "notes": ["At +2%, (+1/0) lies in the valence band, so the charge +1 isn't stable in the gap there, though the supercell holds it."]}, "uniaxial_stress_along_[1 0 0]_unless_another_is_named": {"strain_%": [-1.0, 0.0, 1.0], "stress_GPa": [-0.8, 0.0, 0.8], "volume_change_per_unit_strain": 0.89, "band_gap_eV": [7.733, 7.702, 7.657], "rise_of_the_valence_top_beyond_its_mean_slope_meV": [0, 0, 13], "charge_+1": {"direction": ["[1 1 0]", null, "[0 1 0]"], "change_in_formation_energy_meV": [-27, 0, 31], "the_same_at_the_conduction_band_meV": [4, 0, -15], "mean_distance_from_B_to_its_3_nearest_O_Å": [1.422, 1.423, 1.423], "mean_distance_from_H_to_its_1_nearest_O_Å": [0.975, 0.975, 0.975]}, "charge_0": {"direction": ["[1 1 0]", null, "[0 1 0]"], "change_in_formation_energy_meV": [-40, 0, -18], "mean_distance_from_B_to_its_3_nearest_O_Å": [1.369, 1.37, 1.37], "mean_distance_from_H_to_its_1_nearest_O_Å": [0.961, 0.962, 0.961]}, "(+1/0)_above_the_valence_band_eV": [0.058, 0.07, 0.022]}}, "run_times": ["HSE06 relaxation and search for lower states of the perfect supercell, in the DFT code (144 atoms): 24 s on one H200.", "HSE06 relaxation and search for lower states, in the DFT code, 2 runs (145 atoms): 27 to 29 s each on one H200.", "HSE06 relaxations and searches for lower states under strain of the perfect supercell, in the DFT code, 2 runs (144 atoms): 36 to 37 s each on one H100.", "HSE06 relaxations and searches for lower states under strain of the perfect supercell, in the DFT code, 2 runs (144 atoms): 38 to 68 s each on one H200.", "HSE06 relaxations and searches for lower states under strain, in the DFT code, 2 runs (145 atoms): 161 to 169 s each on one H200.", "DD-r²SCAN relaxation and search for lower states of the perfect supercell, in the DFT code (144 atoms): 47 s on one H200.", "DD-r²SCAN relaxation and search for lower states, in the DFT code, 2 runs (145 atoms): 37 to 56 s each on one H200.", "r²SCAN relaxation and search for lower states of the perfect supercell, in the DFT code (144 atoms): 97 s on 8 vCPUs (AMD EPYC).", "r²SCAN relaxation and search for lower states, in the DFT code, 2 runs (145 atoms): 128 to 356 s each on 8 vCPUs (AMD EPYC).", "HSEsol relaxation and search for lower states of the perfect supercell, in the DFT code (144 atoms): 46 s on one H200.", "HSEsol relaxation and search for lower states, in the DFT code, 2 runs (145 atoms): 35 to 39 s each on one H200."]}